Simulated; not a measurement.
{"series": "Reactions with NH3 in the gas: protolysis, by its H–NH2, at a precursor's CH3O", "what_changes": "the precursor, which may be a fragment of one or the product of its earlier exchanges, and may never have been made", "about": "These values are gathered from the members' own records, and the series may have further members that aren't given here. A pair of members is compared in the methods that have both. The methods disagree on it if two put it in opposite orders, each by more than any stated margin, and it's otherwise too close to tell if one is within that margin. Signs are counted likewise. A percentage is null where the mean size is within the margin. Agreement between methods doesn't show that they're right.", "quantities": [{"quantity": "the reaction's enthalpy at 298 K, in kJ/mol", "methods_and_checks": ["Single points in def2-TZVPD in PySCF, on ωB97X-D3(BJ) structures (or in a few cases ωB97X-V's) that the learned potential OrbMol-v2 proposed, with harmonic thermal terms. Each is one reaction of free molecules in the gas, which was listed by rule, and the pair may react faster in another way. Against measurements on small molecules, ωB97M-V missed three of our five marks. Its reaction enthalpies are off by 7 kJ/mol on average (8%) in 27 cases with no transition metal, which passed, and by 20 (24%) in 14 with one, which missed. Its 16 rates of abstraction are off threefold on average, which passed. Its 12 other rates are off twentyfold, and their changes between like cases by 106%, which missed. The worst are its only two of transition metals: Ti(NMe2)4 with NH3 is ten million times too slow, for no known reason, and Fe(CO)4 with H2, which changes spin, 20,000 times too fast. Its 20 activation energies are off by 7 kJ/mol (42%), which missed. In that order CCSD(T), which lacks that Ti case, is off by 6%, 16%, elevenfold, eightfold and 21%. Four more cases have no calculated rate. Nearly all the rates are of silanes and germanes, and none is of Mo, W, Ru, Rh or Ir, nor of an exchange between centres, a silylation, an addition to an oxo or a transfer of O."], "members": [{"member": "Hf(CH3O)(NH2)3 + NH3 → Hf(NH2)4 + CH3OH", "ωB97M-V": 76.5, "PW6B95-D3(BJ)": 79.4, "PBE0-D3(BJ)": 75.5, "r²SCAN-D4": 78.9}, {"member": "Hf(CH3O)2(NH2)2 + NH3 → Hf(CH3O)(NH2)3 + CH3OH", "ωB97M-V": 72.8, "PW6B95-D3(BJ)": 75.3, "PBE0-D3(BJ)": 71.7, "r²SCAN-D4": 75.5}, {"member": "Hf(CH3O)3(NH2) + NH3 → Hf(CH3O)2(NH2)2 + CH3OH", "ωB97M-V": 71.5, "PW6B95-D3(BJ)": 74.9, "PBE0-D3(BJ)": 71.1, "r²SCAN-D4": 74.4}, {"member": "Si(NH2)(OCH3)3 + NH3 → Si(NH2)2(OCH3)2 + CH3OH", "ωB97M-V": 44.0, "PW6B95-D3(BJ)": 44.1, "PBE0-D3(BJ)": 41.0, "r²SCAN-D4": 45.9}, {"member": "Si(NH2)3(OCH3) + NH3 → Si(NH2)4 + CH3OH", "ωB97M-V": 48.1, "PW6B95-D3(BJ)": 48.3, "PBE0-D3(BJ)": 45.0, "r²SCAN-D4": 49.3}, {"member": "Ta(CH3O)2(NH2)3 + NH3 → Ta(CH3O)(NH2)4 + CH3OH", "ωB97M-V": 82.5, "PW6B95-D3(BJ)": 85.6, "PBE0-D3(BJ)": 82.2, "r²SCAN-D4": 86.8}, {"member": "Ta(CH3O)3(NH2)2 + NH3 → Ta(CH3O)2(NH2)3 + CH3OH", "ωB97M-V": 56.0, "PW6B95-D3(BJ)": 57.3, "PBE0-D3(BJ)": 55.4, "r²SCAN-D4": 61.7}, {"member": "Ta(CH3O)4(NH2) + NH3 → Ta(CH3O)3(NH2)2 + CH3OH", "ωB97M-V": 49.1, "PW6B95-D3(BJ)": 51.0, "PBE0-D3(BJ)": 48.0, "r²SCAN-D4": 53.2}], "agreement": {"margin": 4.0, "all methods": {"on_each_member's_sign": {"agree": 8, "disagree": 0}, "on_each_pair's_order": {"agree": 24, "disagree": 0, "too_close_to_tell": 4}}, "PW6B95-D3(BJ) against ωB97M-V": {"on_each_member's_sign": {"agree": 8, "disagree": 0}, "on_each_pair's_order": {"agree": 25, "disagree": 0, "too_close_to_tell": 3}, "mean_difference": 1.92, "mean_absolute_difference_as_percent_of_the_mean_size": 3.1, "mean_absolute_difference_in_changes_between_members_as_percent_of_their_mean_size": 8.6}, "PBE0-D3(BJ) against ωB97M-V": {"on_each_member's_sign": {"agree": 8, "disagree": 0}, "on_each_pair's_order": {"agree": 24, "disagree": 0, "too_close_to_tell": 4}, "mean_difference": -1.33, "mean_absolute_difference_as_percent_of_the_mean_size": 2.1, "mean_absolute_difference_in_changes_between_members_as_percent_of_their_mean_size": 6.9}, "r²SCAN-D4 against ωB97M-V": {"on_each_member's_sign": {"agree": 8, "disagree": 0}, "on_each_pair's_order": {"agree": 24, "disagree": 0, "too_close_to_tell": 4}, "mean_difference": 3.15, "mean_absolute_difference_as_percent_of_the_mean_size": 5.0, "mean_absolute_difference_in_changes_between_members_as_percent_of_their_mean_size": 9.8}}}, {"quantity": "the enthalpy of the fastest path's highest saddle over the free reactants at 298 K, in kJ/mol", "methods_and_checks": ["Single points in def2-TZVPD in PySCF, on ωB97X-D3(BJ) structures (or in a few cases ωB97X-V's) that the learned potential OrbMol-v2 proposed, with harmonic thermal terms. Each is one reaction of free molecules in the gas, which was listed by rule, and the pair may react faster in another way. Against measurements on small molecules, ωB97M-V missed three of our five marks. Its reaction enthalpies are off by 7 kJ/mol on average (8%) in 27 cases with no transition metal, which passed, and by 20 (24%) in 14 with one, which missed. Its 16 rates of abstraction are off threefold on average, which passed. Its 12 other rates are off twentyfold, and their changes between like cases by 106%, which missed. The worst are its only two of transition metals: Ti(NMe2)4 with NH3 is ten million times too slow, for no known reason, and Fe(CO)4 with H2, which changes spin, 20,000 times too fast. Its 20 activation energies are off by 7 kJ/mol (42%), which missed. In that order CCSD(T), which lacks that Ti case, is off by 6%, 16%, elevenfold, eightfold and 21%. Four more cases have no calculated rate. Nearly all the rates are of silanes and germanes, and none is of Mo, W, Ru, Rh or Ir, nor of an exchange between centres, a silylation, an addition to an oxo or a transfer of O."], "members": [{"member": "Hf(CH3O)(NH2)3 + NH3 → Hf(NH2)4 + CH3OH", "ωB97M-V": 33.7, "PW6B95-D3(BJ)": 42.7, "PBE0-D3(BJ)": 31.7, "r²SCAN-D4": 28.1}, {"member": "Hf(CH3O)2(NH2)2 + NH3 → Hf(CH3O)(NH2)3 + CH3OH", "ωB97M-V": 18.9, "PW6B95-D3(BJ)": 26.7, "PBE0-D3(BJ)": 15.5, "r²SCAN-D4": 11.6}, {"member": "Hf(CH3O)3(NH2) + NH3 → Hf(CH3O)2(NH2)2 + CH3OH", "ωB97M-V": 23.1, "PW6B95-D3(BJ)": 31.3, "PBE0-D3(BJ)": 18.9, "r²SCAN-D4": 15.0}, {"member": "Si(NH2)(OCH3)3 + NH3 → Si(NH2)2(OCH3)2 + CH3OH", "ωB97M-V": 103.2, "PW6B95-D3(BJ)": 102.8, "PBE0-D3(BJ)": 93.6, "r²SCAN-D4": 92.3}, {"member": "Si(NH2)3(OCH3) + NH3 → Si(NH2)4 + CH3OH", "ωB97M-V": 110.9, "PW6B95-D3(BJ)": 111.0, "PBE0-D3(BJ)": 100.3, "r²SCAN-D4": 100.1}, {"member": "Ta(CH3O)2(NH2)3 + NH3 → Ta(CH3O)(NH2)4 + CH3OH", "ωB97M-V": 43.7, "PW6B95-D3(BJ)": 49.8, "PBE0-D3(BJ)": 38.8, "r²SCAN-D4": 35.5}, {"member": "Ta(CH3O)3(NH2)2 + NH3 → Ta(CH3O)2(NH2)3 + CH3OH", "ωB97M-V": 34.4, "PW6B95-D3(BJ)": 39.9, "PBE0-D3(BJ)": 30.5, "r²SCAN-D4": 29.0}, {"member": "Ta(CH3O)4(NH2) + NH3 → Ta(CH3O)3(NH2)2 + CH3OH", "ωB97M-V": 15.7, "PW6B95-D3(BJ)": 22.6, "PBE0-D3(BJ)": 11.8, "r²SCAN-D4": 8.3}], "agreement": {"margin": 4.0, "all methods": {"on_each_member's_sign": {"agree": 8, "disagree": 0}, "on_each_pair's_order": {"agree": 25, "disagree": 0, "too_close_to_tell": 3}}, "PW6B95-D3(BJ) against ωB97M-V": {"on_each_member's_sign": {"agree": 8, "disagree": 0}, "on_each_pair's_order": {"agree": 26, "disagree": 0, "too_close_to_tell": 2}, "mean_difference": 5.4, "mean_absolute_difference_as_percent_of_the_mean_size": 11.5, "mean_absolute_difference_in_changes_between_members_as_percent_of_their_mean_size": 9.9}, "PBE0-D3(BJ) against ωB97M-V": {"on_each_member's_sign": {"agree": 8, "disagree": 0}, "on_each_pair's_order": {"agree": 25, "disagree": 0, "too_close_to_tell": 3}, "mean_difference": -5.31, "mean_absolute_difference_as_percent_of_the_mean_size": 11.1, "mean_absolute_difference_in_changes_between_members_as_percent_of_their_mean_size": 8.2}, "r²SCAN-D4 against ωB97M-V": {"on_each_member's_sign": {"agree": 8, "disagree": 0}, "on_each_pair's_order": {"agree": 25, "disagree": 0, "too_close_to_tell": 3}, "mean_difference": -7.96, "mean_absolute_difference_as_percent_of_the_mean_size": 16.6, "mean_absolute_difference_in_changes_between_members_as_percent_of_their_mean_size": 5.9}}}]}